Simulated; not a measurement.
{"formula": "SrPtGeSi", "space_group": "Cmcm", "property": "Bader charges", "method": {"name": "r²SCAN, with Bader's analysis of the density", "program": "our DFT code", "known_error": "In our tests on over 100 crystals, our DFT code's and VASP's mean charges of an element differed by 0.01 e in the median, and by about 0.3 e at most, in perchlorates, where our DFT code's match a calculation with all the electrons."}, "notes": ["A Bader charge is not an oxidation state: in a salt it's usually smaller, and in an alloy it also counts how the atoms share the space.", "Our own script averages the atoms' charges, and gives any maximum of the density on a bond between two like atoms of a non-metal or metalloid to those atoms.", "Electrons between the atoms, as in an electride, count as an atom's unless the density has a maximum there.", "The values leave out spin–orbit coupling."], "values": {"mean_charges_e": {"Sr": 1.39, "Pt": -1.74, "Ge": -0.55, "Si": 0.9}, "mean_basin_volumes_Å3": {"Sr": 18.1, "Pt": 25.9, "Ge": 25.8, "Si": 13.0}}, "structure": {"cell": {"a": 4.431, "b": 17.636, "c": 4.242}, "sites": [["Sr", "4c", 0, 0.1076, 0.25], ["Pt", "4c", 0, 0.3156, 0.25], ["Ge", "4c", 0, 0.4591, 0.25], ["Si", "4c", 0, 0.7511, 0.25]], "relaxed_in": "r²SCAN", "starting_structure": "a guess, made by putting other elements into another crystal's structure, and relaxing or resizing it with learned potentials"}, "ground_state": {"method": "r²SCAN", "program": "our DFT code", "energy_above_hull_meV_per_atom": 0, "magnetic_order": "none"}, "run_times": {"this_property": ["Our DFT code, r²SCAN single point with Bader charges (8 atoms, 512 k-points): 26 s on 4 vCPUs (AMD EPYC)."]}}